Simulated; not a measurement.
{"material": "R-3m LaCuO₂(01-12) on Pnma BaCu₂S₂(001)", "family": "junctions of semiconductors and insulators", "design": {"substrate": "BaCu2S2", "film": "LaCuO2", "fit": 1}, "method": "One abrupt interface between two stoichiometric slabs in vacuum, at 0 K, with the film strained to the substrate. Indices are on the axes of each space group's standard setting. Each crystal was relaxed beforehand in r²SCAN+rVV10 in VASP. The learned potential PET-MAD ranked its faces and endings, and with D3 chose the arrangement, and but for magnetic metals and some other magnets set the film's thinning and inner displacements and each slab's far face, which DFT holds as they are. r²SCAN+rVV10 in our DFT code (PAW, 480 eV, dipole correction) relaxed up to 6 Å on each side of the interface, and the same atoms of each slab alone, for up to three pairs of endings. The values are those of the pair with the highest work of separation less the cost of its two cuts, which is the potential's less what the bare slabs gain in DFT. Band edges are those of the unstrained bulk crystals in HSE06, plus any spin–orbit shift from r²SCAN in VASP, lined up by the atoms' potentials in each slab's middle, and followed to the interface along any field there.", "check_against_measurements": {"summary": "The valence offsets were compared with published measurements on 103 pairs, whatever face was measured, and the conduction offsets on 40, many of them derived from measured gaps. They were 0.91 and 0.93 eV off (root mean square). Half of the valence offsets were within 0.38 eV, but 19 missed by over 1 eV, and the worst by 3.9 eV. Sorted afterwards, those with a face that is said to be made neutral by a partly filled plane, or with a warning of a field, did no better than predicting no change, and those with a gap of over 6 eV were about 1.2 eV off. The work and the dipole are unchecked. About a fifth of the library was added after this comparison: most of its magnets, ordered alloys and semimetals, every crystal of over 24 atoms, and those with Pr, Nd or a noble gas.", "properties": {"valence offset": {"bar": "missed, with a mean error in a change of 0.92 eV, against a bar of 0.35 and 1.76 for predicting no change", "least_change_taken_as_resolved": "0.95 eV"}, "conduction offset": {"bar": "missed, with a mean error in a change of 0.70 eV, against a bar of 0.35 and 1.42 for predicting no change", "least_change_taken_as_resolved": "0.95 eV"}}}, "known_limit": "Our DFT code often warns that a k-mesh, which is shifted off Γ, lacks the crystal's symmetry. For 107 bulk crystals with that warning, the HSE06 gaps were within 0.1 eV of VASP's. Its effect on the slabs is untested.", "warnings": ["Nothing tests how far the two crystals would react in time, or whether this interface could be grown. Other faces, endings or oxygen contents can give very different values."], "caution": "Some of these results are doubtful; see the notes after them.", "substrate": {"formula": "BaCu2S2", "space_group": "Pnma", "lattice_lengths_A": [9.189, 4.003, 10.32], "face": "(001)", "cells_in_the_ending": 1, "outer_planes_before_relaxing": "Cu, CuS at 0.7 Å, CuS at 1.6 Å, Cu at 2.3 Å", "on_the_relaxed_bare_face": "each element's outermost atom lies at a depth of 0.0 Å for Cu, 0.0 Å for S and 2.7 Å for Ba", "hse06_gap_eV": 2.03, "r2scan_rvv10_gap_without_spin_orbit_coupling_eV": 1.29, "spin_orbit_coupling_included": true, "bare_ionisation_energy_eV": 5.51, "bare_electron_affinity_eV": 3.48}, "film": {"formula": "LaCuO2", "space_group": "R-3m", "lattice_lengths_A": [3.832, 3.832, 16.906], "face": "(01-12)", "cells_in_the_ending": 1, "outer_planes_before_relaxing": "O, LaCu at 0.7 Å, O at 1.3 Å", "on_the_relaxed_bare_face": "each element's outermost atom lies at a depth of 0.0 Å for O, 0.4 Å for La and 0.5 Å for Cu", "note": "The lattice lengths are the unstrained crystal's, and the bare levels the strained film's.", "hse06_gap_eV": 3.82, "r2scan_rvv10_gap_without_spin_orbit_coupling_eV": 2.72, "spin_orbit_coupling_included": true, "bare_ionisation_energy_eV": 5.16, "bare_electron_affinity_eV": 1.35}, "fit": "3 cells of LaCuO₂(01-12) on 2 of BaCu₂S₂(001), with [2-1-10] along [010], in 73.6 Å² and 172 atoms; the film is strained by +4.5% and +1.2% in the plane and −2.7% along its normal", "values": {"valence_offset_eV": -1.17, "conduction_offset_eV": 0.61, "work_of_separation_J_per_m2": 1.03, "shortest_distance_across_A": 1.86, "interface_dipole_eV": -1.52, "alignment": "straddling (type I), with the lower conduction edge in BaCu₂S₂ and the higher valence edge in BaCu₂S₂"}, "standard_errors": {}, "definitions": {"valence_offset_eV": "The film's valence edge less the substrate's.", "conduction_offset_eV": "The film's conduction edge less the substrate's.", "work_of_separation_J_per_m2": "The energy to part the interface into two relaxed slabs, with the film still strained.", "shortest_distance_across_A": "The shortest distance between an atom of the substrate and one of the film.", "interface_dipole_eV": "How far joining raises the film's levels against the substrate's, from where a common vacuum level puts them."}, "search": ["the learned potential PET-MAD, with D3's dispersion, relaxed 48 placings of 3 pairs of endings, and has a work of separation of 1.08 J/m² for this one", "BaCu₂S₂ ends, before relaxing and in one cell of its face, in Cu, CuS at 0.7 Å, CuS at 1.6 Å, Cu at 2.3 Å", "LaCuO₂ ends, before relaxing and in one cell of its face, in O, LaCu at 0.7 Å, O at 1.3 Å"], "other_endings": ["in the same DFT with BaCu₂S₂ ending in BaS, Cu at 0.7 Å, CuS at 1.4 Å, CuS at 2.3 Å, which ranks 0.24 J/m² behind: valence offset −1.63 eV, conduction offset +0.16 eV, dipole +0.09 eV and work of separation 0.76 J/m², with a bare ionisation energy of 3.44 eV for BaCu₂S₂ and O–Cu nearest across (its joined cell's furthest atom, of Cu, moved 1.75 Å; less sure, for a rearranged joined cell)", "in the same DFT with BaCu₂S₂ ending in BaS, BaS at 1.7 Å, Cu at 2.3 Å, CuS at 3.0 Å, which ranks 0.33 J/m² behind: valence offset −1.90 eV, conduction offset −0.11 eV, dipole +0.14 eV and work of separation 0.70 J/m², with a bare ionisation energy of 3.13 eV for BaCu₂S₂ and O–Ba nearest across (its joined cell's furthest atom, of O, moved 1.05 Å)"], "bonding": "shortest distance across 1.86 Å (O–Cu, the film's atom first); contacts within 1.17 times their covalent radii and 0.7 Å of both atoms' shortest: O–Cu 2.7 per nm² at 1.86–2.01 Å, Cu–Cu 2.7 per nm² at 2.41–2.42 Å, La–S 4.1 per nm² at 2.96–3.51 Å, La–Cu 1.4 per nm² at 3.41 Å", "structure": {"cell_A": [[4.003, 0.0, 0.0], [0.0, 18.377, 0.0], [0.0, 0.0, 56.0]], "symbols": "S Ba Ba S Cu Cu S S Cu Cu S Ba Ba S Cu Cu S S Cu Cu S Ba Ba S Cu Cu S S Cu Cu S Ba Ba S Cu Cu S S Cu Cu S Ba Ba S Cu Cu S S Cu Cu S Ba Ba S Cu Cu S S Cu Cu S Ba Ba S Cu Cu S S Cu Cu S Ba Ba S Cu Cu S S Cu Cu S Ba Ba S Cu Cu S S Cu Cu S Ba Ba S Cu Cu S S Cu Cu O La Cu O O La Cu O O La Cu O O La Cu O O La Cu O O La Cu O O La Cu O O La Cu O O La Cu O O La Cu O O La Cu O O La Cu O O La Cu O O La Cu O O La Cu O O La Cu O O La Cu O O La Cu O", "substrate_atoms": 100, "positions_from_the_learned_potential_A": [[3.0, 9.13, 6.97], [1.0, 2.21, 7.09], [1.0, 7.1, 8.32], [3.01, 4.5, 8.46], [3.0, 0.51, 9.18], [1.0, 3.9, 9.79], [1.0, 1.52, 9.92], [3.0, 7.75, 10.65], [3.0, 5.36, 10.68], [1.0, 8.62, 11.45], [1.0, 4.8, 11.99], [3.0, 2.25, 12.11], [3.0, 6.8, 13.59], [1.0, 0.18, 13.68], [1.0, 4.08, 14.25], [3.0, 0.75, 14.96], [3.0, 3.15, 15.0], [1.0, 6.04, 15.83], [1.0, 8.44, 15.87], [3.0, 5.11, 16.58], [3.0, 9.01, 17.14], [1.0, 2.39, 17.24], [1.0, 6.98, 18.75], [3.0, 4.42, 18.84], [3.0, 0.51, 19.41], [1.0, 3.84, 20.12], [1.0, 1.44, 20.16], [3.0, 7.74, 20.99], [3.0, 5.35, 21.03], [1.0, 8.68, 21.74], [1.0, 4.77, 22.3], [3.0, 2.21, 22.4], [3.0, 6.8, 23.91], [1.0, 0.18, 24.0], [1.0, 4.08, 24.57], [3.0, 0.75, 25.28], [3.0, 3.15, 25.32], [1.0, 6.04, 26.15], [1.0, 8.44, 26.19], [3.0, 5.16, 26.88], [3.01, 9.03, 27.42], [1.05, 2.43, 27.62], [1.02, 7.14, 29.18], [2.92, 4.56, 29.21], [2.98, 0.51, 29.91], [3.79, 2.93, 30.38], [0.98, 1.16, 30.73], [3.06, 7.87, 31.48], [1.79, 4.26, 31.08], [1.04, 9.0, 31.93], [3.0, 18.32, 6.97], [1.0, 11.4, 7.09], [1.0, 16.29, 8.32], [3.01, 13.69, 8.46], [3.0, 9.7, 9.18], [1.0, 13.09, 9.79], [1.0, 10.71, 9.92], [3.0, 16.94, 10.65], [3.0, 14.55, 10.68], [1.0, 17.81, 11.45], [1.0, 13.99, 11.99], [3.0, 11.44, 12.11], [3.0, 15.99, 13.59], [1.0, 9.37, 13.68], [1.0, 13.27, 14.25], [3.0, 9.94, 14.96], [3.0, 12.34, 15.0], [1.0, 15.23, 15.83], [1.0, 17.62, 15.87], [3.0, 14.3, 16.58], [3.0, 18.2, 17.14], [1.0, 11.58, 17.24], [1.0, 16.17, 18.75], [3.0, 13.6, 18.84], [3.0, 9.7, 19.41], [1.0, 13.03, 20.12], [1.0, 10.63, 20.16], [3.0, 16.93, 20.99], [3.0, 14.54, 21.03], [1.0, 17.86, 21.74], [1.0, 13.96, 22.3], [3.0, 11.4, 22.4], [3.0, 15.99, 23.91], [1.0, 9.37, 24.0], [1.0, 13.27, 24.57], [3.0, 9.94, 25.28], [3.0, 12.34, 25.32], [1.0, 15.23, 26.15], [1.0, 17.62, 26.19], [3.0, 14.31, 26.88], [3.01, 18.3, 27.46], [1.0, 11.52, 27.63], [1.01, 16.28, 28.93], [3.01, 13.61, 29.08], [3.02, 10.07, 30.75], [1.0, 13.33, 30.36], [1.02, 11.1, 30.73], [3.03, 16.74, 31.19], [3.0, 14.54, 31.14], [1.01, 15.92, 31.97], [3.31, 7.21, 49.03], [1.3, 6.05, 48.64], [3.31, 8.94, 48.57], [3.31, 10.69, 48.13], [1.31, 5.96, 46.32], [3.3, 10.69, 45.75], [1.3, 7.67, 45.73], [1.31, 9.38, 45.15], [3.3, 10.73, 43.32], [1.3, 9.39, 42.74], [3.3, 6.33, 42.74], [3.31, 8.05, 42.15], [1.3, 9.51, 40.32], [3.31, 8.16, 39.73], [1.3, 11.23, 39.73], [1.31, 6.82, 39.14], [3.32, 8.11, 37.31], [1.32, 6.72, 36.77], [3.32, 9.81, 36.66], [3.31, 11.55, 36.11], [1.34, 6.82, 34.41], [3.3, 11.6, 33.73], [1.33, 8.62, 34.31], [1.29, 10.33, 33.82], [3.31, 1.09, 49.03], [1.3, 18.3, 48.64], [3.31, 2.81, 48.57], [3.31, 4.56, 48.13], [1.31, 18.21, 46.32], [3.3, 4.57, 45.75], [1.3, 1.55, 45.73], [1.31, 3.25, 45.15], [3.3, 4.61, 43.32], [1.3, 3.26, 42.74], [3.3, 0.2, 42.74], [3.31, 1.92, 42.15], [1.3, 3.38, 40.32], [3.31, 2.04, 39.73], [1.3, 5.1, 39.73], [1.31, 0.7, 39.14], [3.29, 2.08, 37.34], [1.28, 0.72, 36.74], [3.31, 3.75, 36.65], [3.33, 5.43, 36.0], [1.28, 1.04, 34.37], [3.35, 5.71, 33.64], [1.32, 2.69, 33.59], [1.35, 4.39, 32.88], [3.31, 13.34, 49.03], [1.3, 12.18, 48.64], [3.31, 15.07, 48.57], [3.31, 16.82, 48.13], [1.31, 12.09, 46.32], [3.3, 16.82, 45.75], [1.3, 13.8, 45.73], [1.31, 15.51, 45.15], [3.3, 16.86, 43.32], [1.3, 15.51, 42.74], [3.3, 12.46, 42.74], [3.31, 14.18, 42.15], [1.3, 15.63, 40.32], [3.31, 14.29, 39.73], [1.3, 17.35, 39.73], [1.31, 12.95, 39.14], [3.31, 14.3, 37.3], [1.3, 12.9, 36.72], [3.29, 16.03, 36.71], [3.28, 17.77, 36.16], [1.32, 13.03, 34.33], [3.27, 18.0, 33.8], [1.31, 14.82, 34.11], [1.22, 16.62, 33.88]], "relaxed_positions_A": [[3.0, 9.13, 6.97], [1.0, 2.21, 7.09], [1.0, 7.1, 8.32], [3.01, 4.5, 8.46], [3.0, 0.51, 9.18], [1.0, 3.9, 9.79], [1.0, 1.52, 9.92], [3.0, 7.75, 10.65], [3.0, 5.36, 10.68], [1.0, 8.62, 11.45], [1.0, 4.8, 11.99], [3.0, 2.25, 12.11], [3.0, 6.8, 13.59], [1.0, 0.18, 13.68], [1.0, 4.08, 14.25], [3.0, 0.75, 14.96], [3.0, 3.15, 15.0], [1.0, 6.04, 15.83], [1.0, 8.44, 15.87], [3.0, 5.11, 16.58], [3.0, 9.01, 17.14], [1.0, 2.39, 17.24], [1.0, 6.98, 18.75], [3.0, 4.42, 18.84], [3.0, 0.51, 19.41], [1.0, 3.84, 20.12], [1.0, 1.44, 20.16], [3.0, 7.74, 20.99], [3.0, 5.35, 21.03], [1.0, 8.68, 21.74], [1.0, 4.77, 22.3], [3.0, 2.21, 22.4], [3.0, 6.8, 23.91], [1.0, 0.18, 24.0], [1.0, 4.08, 24.57], [3.0, 0.75, 25.28], [3.0, 3.15, 25.32], [1.0, 6.04, 26.15], [1.0, 8.44, 26.19], [3.0, 5.11, 26.86], [3.0, 9.0, 27.42], [1.05, 2.4, 27.62], [1.0, 7.11, 29.19], [2.93, 4.53, 29.21], [2.97, 0.49, 29.96], [3.82, 2.91, 30.42], [0.97, 1.12, 30.75], [3.04, 7.85, 31.5], [1.83, 4.24, 31.12], [1.01, 9.0, 31.96], [3.0, 18.32, 6.97], [1.0, 11.4, 7.09], [1.0, 16.29, 8.32], [3.01, 13.69, 8.46], [3.0, 9.7, 9.18], [1.0, 13.09, 9.79], [1.0, 10.71, 9.92], [3.0, 16.94, 10.65], [3.0, 14.55, 10.68], [1.0, 17.81, 11.45], [1.0, 13.99, 11.99], [3.0, 11.44, 12.11], [3.0, 15.99, 13.59], [1.0, 9.37, 13.68], [1.0, 13.27, 14.25], [3.0, 9.94, 14.96], [3.0, 12.34, 15.0], [1.0, 15.23, 15.83], [1.0, 17.62, 15.87], [3.0, 14.3, 16.58], [3.0, 18.2, 17.14], [1.0, 11.58, 17.24], [1.0, 16.17, 18.75], [3.0, 13.6, 18.84], [3.0, 9.7, 19.41], [1.0, 13.03, 20.12], [1.0, 10.63, 20.16], [3.0, 16.93, 20.99], [3.0, 14.54, 21.03], [1.0, 17.86, 21.74], [1.0, 13.96, 22.3], [3.0, 11.4, 22.4], [3.0, 15.99, 23.91], [1.0, 9.37, 24.0], [1.0, 13.27, 24.57], [3.0, 9.94, 25.28], [3.0, 12.34, 25.32], [1.0, 15.23, 26.15], [1.0, 17.62, 26.19], [3.0, 14.26, 26.84], [3.0, 18.27, 27.46], [1.0, 11.48, 27.63], [1.01, 16.27, 28.92], [3.01, 13.61, 29.05], [2.99, 10.05, 30.79], [1.01, 13.29, 30.38], [0.99, 11.09, 30.77], [3.04, 16.7, 31.23], [3.01, 14.52, 31.1], [1.03, 15.89, 32.03], [3.3, 7.17, 49.12], [1.3, 6.01, 48.73], [3.3, 8.9, 48.66], [3.3, 10.65, 48.22], [1.3, 5.92, 46.41], [3.3, 10.65, 45.84], [1.3, 7.63, 45.81], [1.3, 9.34, 45.24], [3.3, 10.69, 43.41], [1.3, 9.35, 42.83], [3.29, 6.29, 42.83], [3.3, 8.01, 42.24], [1.29, 9.47, 40.41], [3.3, 8.12, 39.82], [1.29, 11.19, 39.82], [1.3, 6.78, 39.23], [3.31, 8.1, 37.38], [1.32, 6.71, 36.85], [3.31, 9.79, 36.73], [3.31, 11.53, 36.17], [1.34, 6.83, 34.48], [3.31, 11.62, 33.81], [1.33, 8.63, 34.33], [1.3, 10.35, 33.88], [3.3, 1.05, 49.12], [1.3, 18.26, 48.73], [3.3, 2.77, 48.66], [3.3, 4.52, 48.22], [1.3, 18.17, 46.41], [3.3, 4.53, 45.84], [1.3, 1.51, 45.81], [1.3, 3.21, 45.24], [3.3, 4.57, 43.41], [1.3, 3.22, 42.83], [3.29, 0.16, 42.83], [3.3, 1.88, 42.24], [1.29, 3.34, 40.41], [3.3, 2.0, 39.82], [1.29, 5.06, 39.82], [1.3, 0.66, 39.23], [3.28, 2.05, 37.4], [1.27, 0.69, 36.83], [3.3, 3.72, 36.71], [3.33, 5.39, 36.06], [1.26, 1.08, 34.44], [3.35, 5.7, 33.72], [1.32, 2.72, 33.67], [1.36, 4.39, 32.91], [3.3, 13.3, 49.12], [1.3, 12.14, 48.73], [3.3, 15.02, 48.66], [3.3, 16.78, 48.22], [1.3, 12.05, 46.41], [3.3, 16.78, 45.84], [1.3, 13.76, 45.81], [1.3, 15.47, 45.24], [3.3, 16.82, 43.41], [1.3, 15.47, 42.83], [3.29, 12.42, 42.83], [3.3, 14.13, 42.24], [1.29, 15.59, 40.41], [3.3, 14.25, 39.82], [1.29, 17.31, 39.82], [1.3, 12.91, 39.23], [3.3, 14.29, 37.37], [1.3, 12.86, 36.82], [3.28, 15.99, 36.73], [3.26, 17.74, 36.18], [1.31, 13.1, 34.42], [3.25, 18.06, 33.85], [1.27, 14.88, 34.21], [1.2, 16.66, 33.88]], "largest_force_eV_per_A": 0.072}, "notes_on_the_results": {"warnings": ["The joined cell has rearranged, moving an atom of Cu in BaCu₂S₂ by 2.0 Å, and another search could end elsewhere."]}, "run_times": ["structure search with the learned potential PET-MAD and D3 (172 atoms): 371 s on 16 vCPUs (AMD EPYC).", "r²SCAN+rVV10 potentials and edges of a bulk crystal in our DFT code, 2 runs (4 to 20 atoms): 8 to 9 s each on 16 vCPUs (AMD EPYC, Intel Xeon).", "HSE06 band edges of a bulk crystal in our DFT code (20 atoms): 9 s on 60 vCPUs (AMD EPYC).", "HSE06 band edges of a bulk crystal in our DFT code (4 atoms): 7 s on 16 vCPUs (AMD EPYC).", "r²SCAN+rVV10 relaxation of a slab in our DFT code, 7 runs (72 to 172 atoms): 91 to 2,379 s each on 16 vCPUs (AMD EPYC, Intel Xeon).", "r²SCAN+rVV10 single point of a slab in our DFT code, 7 runs (72 to 172 atoms): 61 to 451 s each on 16 vCPUs (AMD EPYC, Intel Xeon)."]}